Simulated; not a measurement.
{"material": "P-43m Cu₃TaS₄(110) on I-42m Cu₂CdSnTe₄(101)", "family": "junctions of semiconductors and insulators", "design": {"substrate": "Cu2CdSnTe4", "film": "Cu3TaS4", "fit": 1}, "method": "One abrupt interface between two stoichiometric slabs in vacuum, at 0 K, with the film strained to the substrate. Indices are on the axes of each space group's standard setting. Each crystal was relaxed beforehand in r²SCAN+rVV10 in VASP. The learned potential PET-MAD ranked its faces and endings, and with D3 chose the arrangement, and but for magnetic metals and some other magnets set the film's thinning and inner displacements and each slab's far face, which DFT holds as they are. r²SCAN+rVV10 in our DFT code (PAW, 480 eV, dipole correction) relaxed up to 6 Å on each side of the interface, and the same atoms of each slab alone, for up to three pairs of endings. The values are those of the pair with the highest work of separation less the cost of its two cuts, which is the potential's less what the bare slabs gain in DFT. Band edges are those of the unstrained bulk crystals in HSE06, plus any spin–orbit shift from r²SCAN in VASP, lined up by the atoms' potentials in each slab's middle, and followed to the interface along any field there.", "check_against_measurements": {"summary": "The valence offsets were compared with published measurements on 103 pairs, whatever face was measured, and the conduction offsets on 40, many of them derived from measured gaps. They were 0.91 and 0.93 eV off (root mean square). Half of the valence offsets were within 0.38 eV, but 19 missed by over 1 eV, and the worst by 3.9 eV. Sorted afterwards, those with a face that is said to be made neutral by a partly filled plane, or with a warning of a field, did no better than predicting no change, and those with a gap of over 6 eV were about 1.2 eV off. The work and the dipole are unchecked. About a fifth of the library was added after this comparison: most of its magnets, ordered alloys and semimetals, every crystal of over 24 atoms, and those with Pr, Nd or a noble gas.", "properties": {"valence offset": {"bar": "missed, with a mean error in a change of 0.92 eV, against a bar of 0.35 and 1.76 for predicting no change", "least_change_taken_as_resolved": "0.95 eV"}, "conduction offset": {"bar": "missed, with a mean error in a change of 0.70 eV, against a bar of 0.35 and 1.42 for predicting no change", "least_change_taken_as_resolved": "0.95 eV"}}}, "known_limit": "Our DFT code often warns that a k-mesh, which is shifted off Γ, lacks the crystal's symmetry. For 107 bulk crystals with that warning, the HSE06 gaps were within 0.1 eV of VASP's. Its effect on the slabs is untested.", "warnings": ["Spin–orbit coupling may close or invert Cu₂CdSnTe₄'s gap, which these edges don't allow for, so they may be out by a few tenths of an eV.", "Nothing tests how far the two crystals would react in time, or whether this interface could be grown. Other faces, endings or oxygen contents can give very different values."], "caution": "Some of these results are doubtful; see the notes after them.", "substrate": {"formula": "Cu2CdSnTe4", "space_group": "I-42m", "lattice_lengths_A": [6.214, 6.214, 12.35], "face": "(101)", "cells_in_the_ending": 1, "outer_planes_before_relaxing": "Te, Sn at 0.6 Å, Te at 1.2 Å, Cu at 2.0 Å", "on_the_relaxed_bare_face": "each element's outermost atom lies at a depth of 0.0 Å for Te, 1.1 Å for Sn, 1.8 Å for Cu and 3.2 Å for Cd", "hse06_gap_eV": 0.51, "r2scan_rvv10_gap_without_spin_orbit_coupling_eV": 0.17, "spin_orbit_coupling_included": true, "bare_ionisation_energy_eV": 5.11, "bare_electron_affinity_eV": 4.6}, "film": {"formula": "Cu3TaS4", "space_group": "P-43m", "lattice_lengths_A": [5.448, 5.448, 5.448], "face": "(110)", "cells_in_the_ending": 1, "outer_planes_before_relaxing": "CuS, CuTaS₂ at 1.9 Å (the cut goes through a plane of Cu₂S₂, and leaves it partly filled, with CuS)", "on_the_relaxed_bare_face": "each element's outermost atom lies at a depth of 0.0 Å for S, 0.4 Å for Cu and 1.8 Å for Ta", "note": "The lattice lengths are the unstrained crystal's, and the bare levels the strained film's.", "hse06_gap_eV": 2.85, "r2scan_rvv10_gap_without_spin_orbit_coupling_eV": 2.06, "spin_orbit_coupling_included": true, "bare_ionisation_energy_eV": 6.08, "bare_electron_affinity_eV": 3.23}, "fit": "3 cells of Cu₃TaS₄(110) on 3 of Cu₂CdSnTe₄(101), with [1-10] along [11-1], in 128.9 Å² and 216 atoms; the film is strained by +4.0% and −1.6% in the plane and +0.2% along its normal", "values": {"valence_offset_eV": -0.73, "conduction_offset_eV": 1.61, "work_of_separation_J_per_m2": 0.73, "shortest_distance_across_A": 2.43, "interface_dipole_eV": 0.24, "alignment": "straddling (type I), with the lower conduction edge in Cu₂CdSnTe₄ and the higher valence edge in Cu₂CdSnTe₄"}, "standard_errors": {"work_of_separation_J_per_m2": 0.01, "valence_offset_eV": 0.37, "conduction_offset_eV": 0.37, "interface_dipole_eV": 0.41, "shortest_distance_across_A": 0.07}, "definitions": {"valence_offset_eV": "The film's valence edge less the substrate's.", "conduction_offset_eV": "The film's conduction edge less the substrate's.", "work_of_separation_J_per_m2": "The energy to part the interface into two relaxed slabs, with the film still strained.", "shortest_distance_across_A": "The shortest distance between an atom of the substrate and one of the film.", "interface_dipole_eV": "How far joining raises the film's levels against the substrate's, from where a common vacuum level puts them.", "standard_errors": "Rough allowances for tied endings, a field in a slab, charge in r²SCAN's bands or a semimetal's gap on the k-mesh. They aren't statistical, and leave out the method's own error."}, "search": ["the learned potential PET-MAD, with D3's dispersion, relaxed 32 placings of 2 pairs of endings, and has a work of separation of 0.76 J/m² for this one", "Cu₂CdSnTe₄ ends, before relaxing and in one cell of its face, in Te, Sn at 0.6 Å, Te at 1.2 Å, Cu at 2.0 Å", "Cu₃TaS₄ ends, before relaxing and in one cell of its face, in CuS, CuTaS₂ at 1.9 Å (the cut goes through a plane of Cu₂S₂, and leaves it partly filled, with CuS)"], "other_endings": ["in the same DFT with Cu₂CdSnTe₄ ending in Cu, Te at 0.8 Å, Cd at 1.4 Å, Te at 2.0 Å, which ranks 0.02 J/m² behind: valence offset −1.47 eV, conduction offset +0.87 eV, dipole −0.58 eV and work of separation 0.72 J/m², with a bare ionisation energy of 5.18 eV for Cu₂CdSnTe₄ and S–Cu nearest across (its joined cell's furthest atom, of Cu, moved 2.81 Å; less sure, for a rearranged joined cell and a rearranged bare slab)", "another pair of endings ties with the first, in this ranking or in the potential's alone, so its values could have come first"], "bonding": "shortest distance across 2.43 Å (Cu–Te, the film's atom first); contacts within 1.17 times their covalent radii and 0.7 Å of both atoms' shortest: Cu–Te 3.1 per nm² at 2.43–2.64 Å, Cu–Sn 1.6 per nm² at 2.67–2.72 Å", "structure": {"cell_A": [[-3.107, 6.913, 0.0], [-15.534, -6.913, 0.0], [0.0, 0.0, 56.0]], "symbols": "Cu Te Cd Te Cu Te Sn Te Cu Te Cd Te Cu Te Sn Te Cu Te Cd Te Cu Te Sn Te Cu Te Cd Te Cu Te Sn Te Cu Te Cd Te Cu Te Sn Te Cu Te Cd Te Cu Te Sn Te Cu Te Cd Te Cu Te Sn Te Cu Te Cd Te Cu Te Sn Te Cu Te Cd Te Cu Te Sn Te Cu Te Cd Te Cu Te Sn Te Cu Te Cd Te Cu Te Sn Te Cu Te Cd Te Cu Te Sn Te Cu S Cu Ta S S S Cu Cu S Cu Ta S S S Cu Cu S Cu Ta S S S Cu Cu S Cu Ta S S S Cu Cu S Cu Ta S S S Cu Cu S Cu Ta S S S Cu Cu S Cu Ta S S S Cu Cu S Cu Ta S S S Cu Cu S Cu Ta S S S Cu Cu S Cu Ta S S S Cu Cu S Cu Ta S S S Cu Cu S Cu Ta S S S Cu Cu S Cu Ta S S S Cu Cu S Cu Ta S S S Cu Cu S Cu Ta S S S Cu", "substrate_atoms": 96, "positions_from_the_learned_potential_A": [[-5.93, -1.01, 8.2], [-10.38, 0.39, 7.33], [-5.61, 2.09, 8.89], [-4.8, 4.84, 9.2], [-3.33, -0.04, 9.73], [-7.81, 1.74, 10.63], [-9.3, 4.05, 11.25], [-4.68, -0.6, 11.85], [-6.21, 1.29, 12.64], [-10.86, 3.18, 13.41], [-6.21, 5.45, 14.02], [-7.75, 0.81, 14.64], [-9.32, 2.69, 15.41], [-7.78, 4.58, 16.21], [-6.21, -0.07, 16.8], [-10.89, 2.19, 17.39], [-6.21, 4.09, 18.19], [-4.65, 5.97, 18.96], [-9.32, 1.33, 19.58], [-7.75, 3.6, 20.19], [-6.21, -1.43, 20.96], [-10.89, 0.46, 21.76], [-6.21, 2.72, 22.35], [-4.67, 4.98, 22.94], [-2.96, 0.09, 23.63], [-7.73, 1.74, 24.51], [-9.24, 4.05, 25.04], [-4.35, -0.75, 25.56], [-6.08, 0.96, 26.34], [-10.87, 3.35, 27.29], [-6.4, 5.42, 28.18], [-6.87, -0.92, 28.09], [-2.83, 5.9, 8.2], [-4.16, 0.39, 7.33], [-14.93, -4.82, 8.89], [-14.12, -2.07, 9.2], [-15.76, -0.04, 9.73], [-1.6, 1.74, 10.63], [-3.08, 4.05, 11.25], [-17.11, -0.6, 11.85], [-15.53, -5.62, 12.64], [-4.65, 3.18, 13.41], [-15.53, -1.47, 14.02], [-1.54, 0.81, 14.64], [-3.11, 2.69, 15.41], [-17.1, -2.33, 16.21], [-3.11, 6.84, 16.8], [-4.67, 2.19, 17.39], [-15.53, -2.83, 18.19], [-13.97, -0.94, 18.96], [-3.11, 1.33, 19.58], [-17.07, -3.31, 20.19], [-3.11, 5.48, 20.96], [-4.67, 0.46, 21.76], [-15.53, -4.19, 22.35], [-13.99, -1.93, 22.94], [-15.55, -0.05, 23.76], [-1.5, 1.94, 24.57], [-3.29, 4.07, 25.31], [-17.13, -0.6, 25.71], [-15.54, -5.62, 26.57], [-4.89, 2.99, 27.35], [-15.89, -0.89, 28.28], [-1.48, 0.7, 28.55], [-12.15, -1.01, 8.2], [-16.59, 0.39, 7.33], [-11.82, 2.09, 8.89], [-7.91, -2.07, 9.2], [-9.54, -0.04, 9.73], [-14.02, 1.74, 10.63], [-12.4, -2.86, 11.25], [-10.89, -0.6, 11.85], [-12.43, 1.29, 12.64], [-13.97, -3.74, 13.41], [-9.32, -1.47, 14.02], [-13.97, 0.81, 14.64], [-12.43, -4.22, 15.41], [-10.89, -2.33, 16.21], [-12.43, -0.07, 16.8], [-13.99, -4.72, 17.39], [-9.32, -2.83, 18.19], [-7.75, -0.94, 18.96], [-15.53, 1.33, 19.58], [-10.86, -3.31, 20.19], [-12.43, -1.43, 20.96], [-17.1, 0.46, 21.76], [-12.43, 2.72, 22.35], [-7.78, -1.93, 22.94], [-9.39, -0.08, 23.79], [-14.1, 1.98, 24.42], [-12.39, -2.54, 25.15], [-10.86, -0.31, 25.94], [-12.73, 1.37, 26.49], [-13.79, -3.77, 27.3], [-9.93, -1.8, 28.3], [-14.55, 1.79, 28.31], [-2.87, 2.14, 48.18], [-2.47, 4.25, 48.67], [-6.54, 2.83, 46.8], [-3.98, 4.04, 46.9], [-4.45, 1.74, 46.68], [-6.0, 5.11, 46.85], [-2.8, 4.65, 45.0], [-4.86, 5.74, 44.93], [-3.19, 2.4, 44.85], [-1.21, 1.15, 44.83], [-5.04, -0.57, 42.98], [-2.45, 0.58, 42.97], [-6.04, 5.24, 42.97], [-4.45, 1.74, 42.97], [-1.22, 1.14, 41.11], [-3.25, 2.31, 41.04], [-4.8, 5.76, 41.05], [-2.77, 4.6, 40.98], [-6.59, 2.89, 39.12], [-4.01, 4.04, 39.11], [-4.49, 1.78, 39.11], [-6.0, 5.19, 39.12], [-2.77, 4.6, 37.25], [-4.8, 5.76, 37.18], [-3.24, 2.31, 37.19], [-1.22, 1.14, 37.12], [-5.04, -0.57, 35.26], [-2.45, 0.58, 35.25], [-6.04, 5.24, 35.25], [-4.45, 1.74, 35.26], [-1.21, 1.11, 33.39], [-3.26, 2.27, 33.27], [-4.8, 5.71, 33.33], [-2.77, 4.55, 33.25], [-6.51, 2.84, 31.41], [-3.93, 4.08, 31.3], [-4.39, 1.82, 31.27], [-5.97, 5.12, 31.42], [-2.48, 4.58, 29.57], [-3.2, 2.4, 29.27], [-13.23, -2.47, 48.18], [-12.83, -0.36, 48.67], [-16.9, -1.78, 46.8], [-14.34, -0.57, 46.9], [-14.81, -2.87, 46.68], [-16.36, 0.5, 46.85], [-13.16, 0.04, 45.0], [-15.22, 1.13, 44.93], [-13.55, -2.21, 44.85], [-11.56, -3.46, 44.83], [-15.4, -5.17, 42.98], [-12.81, -4.02, 42.97], [-16.4, 0.63, 42.97], [-14.81, -2.87, 42.97], [-11.58, -3.47, 41.11], [-13.6, -2.3, 41.04], [-15.15, 1.15, 41.05], [-13.13, -0.01, 40.98], [-16.95, -1.72, 39.12], [-14.36, -0.57, 39.11], [-14.85, -2.82, 39.11], [-16.36, 0.58, 39.12], [-13.13, -0.01, 37.25], [-15.16, 1.15, 37.18], [-13.6, -2.3, 37.19], [-11.57, -3.47, 37.12], [-15.4, -5.17, 35.26], [-12.81, -4.02, 35.25], [-16.4, 0.63, 35.25], [-14.81, -2.87, 35.26], [-11.55, -3.5, 33.4], [-13.57, -2.3, 33.34], [-15.14, 1.1, 33.35], [-13.12, -0.04, 33.29], [-16.85, -1.79, 31.53], [-14.27, -0.59, 31.37], [-14.75, -2.86, 31.41], [-16.29, 0.48, 31.45], [-12.75, -0.25, 29.61], [-13.87, -2.3, 29.32], [-8.05, -0.17, 48.18], [-7.65, 1.95, 48.67], [-11.72, 0.52, 46.8], [-9.16, 1.74, 46.9], [-9.63, -0.56, 46.68], [-11.18, 2.8, 46.85], [-7.98, 2.35, 45.0], [-10.04, 3.43, 44.93], [-8.37, 0.09, 44.85], [-6.39, -1.16, 44.83], [-10.22, -2.87, 42.98], [-7.63, -1.72, 42.97], [-11.22, 2.94, 42.97], [-9.63, -0.57, 42.97], [-6.4, -1.16, 41.11], [-8.42, 0.0, 41.04], [-9.97, 3.46, 41.05], [-7.95, 2.29, 40.98], [-11.77, 0.59, 39.12], [-9.18, 1.74, 39.11], [-9.67, -0.52, 39.11], [-11.18, 2.89, 39.12], [-7.95, 2.29, 37.25], [-9.98, 3.46, 37.18], [-8.42, 0.0, 37.19], [-6.4, -1.16, 37.12], [-10.22, -2.87, 35.26], [-7.63, -1.72, 35.25], [-11.22, 2.94, 35.25], [-9.63, -0.57, 35.26], [-6.39, -1.13, 33.41], [-8.36, 0.14, 33.41], [-10.03, 3.49, 33.33], [-7.94, 2.39, 33.26], [-11.72, 0.62, 31.56], [-9.2, 1.85, 31.4], [-9.64, -0.44, 31.56], [-11.24, 2.89, 31.46], [-7.85, 2.2, 29.58], [-8.45, -0.03, 29.7]], "relaxed_positions_A": [[-5.93, -1.01, 8.2], [-10.38, 0.39, 7.33], [-5.61, 2.09, 8.89], [-4.8, 4.84, 9.2], [-3.33, -0.04, 9.73], [-7.81, 1.74, 10.63], [-9.3, 4.05, 11.25], [-4.68, -0.6, 11.85], [-6.21, 1.29, 12.64], [-10.86, 3.18, 13.41], [-6.21, 5.45, 14.02], [-7.75, 0.81, 14.64], [-9.32, 2.69, 15.41], [-7.78, 4.58, 16.21], [-6.21, -0.07, 16.8], [-10.89, 2.19, 17.39], [-6.21, 4.09, 18.19], [-4.65, 5.97, 18.96], [-9.32, 1.33, 19.58], [-7.75, 3.6, 20.19], [-6.21, -1.43, 20.96], [-10.89, 0.46, 21.76], [-6.21, 2.72, 22.35], [-4.67, 4.98, 22.94], [-2.94, 0.12, 23.59], [-7.74, 1.72, 24.5], [-9.23, 4.06, 25.03], [-4.3, -0.77, 25.56], [-6.07, 0.93, 26.27], [-10.86, 3.39, 27.29], [-6.37, 5.4, 28.17], [-6.86, -0.86, 28.05], [-2.83, 5.9, 8.2], [-4.16, 0.39, 7.33], [-14.93, -4.82, 8.89], [-14.12, -2.07, 9.2], [-15.76, -0.04, 9.73], [-1.6, 1.74, 10.63], [-3.08, 4.05, 11.25], [-17.11, -0.6, 11.85], [-15.53, -5.62, 12.64], [-4.65, 3.18, 13.41], [-15.53, -1.47, 14.02], [-1.54, 0.81, 14.64], [-3.11, 2.69, 15.41], [-17.1, -2.33, 16.21], [-3.11, 6.84, 16.8], [-4.67, 2.19, 17.39], [-15.53, -2.83, 18.19], [-13.97, -0.94, 18.96], [-3.11, 1.33, 19.58], [-17.07, -3.31, 20.19], [-3.11, 5.48, 20.96], [-4.67, 0.46, 21.76], [-15.53, -4.19, 22.35], [-13.99, -1.93, 22.94], [-15.54, -0.03, 23.73], [-1.49, 1.94, 24.59], [-3.32, 4.05, 25.3], [-17.11, -0.66, 25.69], [-15.48, -5.66, 26.55], [-4.89, 2.94, 27.36], [-15.87, -0.93, 28.21], [-1.5, 0.72, 28.48], [-12.15, -1.01, 8.2], [-16.59, 0.39, 7.33], [-11.82, 2.09, 8.89], [-7.91, -2.07, 9.2], [-9.54, -0.04, 9.73], [-14.02, 1.74, 10.63], [-12.4, -2.86, 11.25], [-10.89, -0.6, 11.85], [-12.43, 1.29, 12.64], [-13.97, -3.74, 13.41], [-9.32, -1.47, 14.02], [-13.97, 0.81, 14.64], [-12.43, -4.22, 15.41], [-10.89, -2.33, 16.21], [-12.43, -0.07, 16.8], [-13.99, -4.72, 17.39], [-9.32, -2.83, 18.19], [-7.75, -0.94, 18.96], [-15.53, 1.33, 19.58], [-10.86, -3.31, 20.19], [-12.43, -1.43, 20.96], [-17.1, 0.46, 21.76], [-12.43, 2.72, 22.35], [-7.78, -1.93, 22.94], [-9.41, -0.09, 23.8], [-14.11, 2.0, 24.41], [-12.4, -2.51, 25.18], [-10.86, -0.3, 25.97], [-12.73, 1.4, 26.45], [-13.75, -3.8, 27.33], [-9.94, -1.86, 28.33], [-14.5, 1.71, 28.3], [-2.88, 2.16, 48.19], [-2.48, 4.28, 48.68], [-6.55, 2.85, 46.82], [-3.99, 4.07, 46.91], [-4.46, 1.76, 46.69], [-6.01, 5.13, 46.86], [-2.81, 4.68, 45.02], [-4.87, 5.76, 44.94], [-3.2, 2.42, 44.86], [-1.22, 1.17, 44.84], [-5.05, -0.54, 42.99], [-2.46, 0.61, 42.99], [-6.05, 5.26, 42.99], [-4.46, 1.76, 42.99], [-1.23, 1.17, 41.12], [-3.25, 2.33, 41.05], [-4.8, 5.79, 41.06], [-2.78, 4.62, 41.0], [-6.6, 2.91, 39.13], [-4.01, 4.07, 39.13], [-4.5, 1.81, 39.13], [-6.01, 5.22, 39.13], [-2.78, 4.62, 37.26], [-4.81, 5.79, 37.19], [-3.25, 2.33, 37.2], [-1.23, 1.16, 37.14], [-5.05, -0.54, 35.27], [-2.46, 0.61, 35.27], [-6.05, 5.26, 35.27], [-4.46, 1.76, 35.27], [-1.21, 1.14, 33.4], [-3.25, 2.31, 33.28], [-4.83, 5.75, 33.33], [-2.8, 4.58, 33.27], [-6.53, 2.85, 31.43], [-3.97, 4.09, 31.33], [-4.4, 1.82, 31.3], [-6.02, 5.13, 31.42], [-2.55, 4.59, 29.59], [-3.21, 2.36, 29.31], [-13.23, -2.45, 48.19], [-12.84, -0.33, 48.68], [-16.91, -1.76, 46.82], [-14.35, -0.54, 46.91], [-14.82, -2.85, 46.69], [-16.36, 0.52, 46.86], [-13.16, 0.07, 45.02], [-15.23, 1.15, 44.94], [-13.56, -2.19, 44.86], [-11.57, -3.44, 44.84], [-15.4, -5.15, 42.99], [-12.82, -4.0, 42.99], [-16.41, 0.66, 42.99], [-14.82, -2.85, 42.99], [-11.58, -3.44, 41.12], [-13.61, -2.28, 41.05], [-15.16, 1.18, 41.06], [-13.14, 0.01, 41.0], [-16.96, -1.69, 39.13], [-14.37, -0.54, 39.13], [-14.86, -2.8, 39.13], [-16.37, 0.61, 39.13], [-13.14, 0.01, 37.26], [-15.16, 1.18, 37.19], [-13.61, -2.28, 37.2], [-11.58, -3.44, 37.14], [-15.4, -5.15, 35.27], [-12.82, -4.0, 35.27], [-16.41, 0.66, 35.27], [-14.82, -2.85, 35.27], [-11.56, -3.47, 33.41], [-13.58, -2.28, 33.34], [-15.14, 1.13, 33.36], [-13.12, -0.02, 33.3], [-16.89, -1.75, 31.54], [-14.3, -0.58, 31.38], [-14.8, -2.84, 31.44], [-16.32, 0.51, 31.48], [-12.75, -0.28, 29.63], [-13.88, -2.3, 29.34], [-8.06, -0.14, 48.19], [-7.66, 1.97, 48.68], [-11.73, 0.55, 46.82], [-9.17, 1.76, 46.91], [-9.64, -0.54, 46.69], [-11.19, 2.83, 46.86], [-7.99, 2.37, 45.02], [-10.05, 3.46, 44.94], [-8.38, 0.11, 44.86], [-6.4, -1.14, 44.84], [-10.23, -2.85, 42.99], [-7.64, -1.7, 42.99], [-11.23, 2.96, 42.99], [-9.64, -0.54, 42.99], [-6.41, -1.14, 41.12], [-8.43, 0.03, 41.05], [-9.98, 3.48, 41.06], [-7.96, 2.32, 41.0], [-11.78, 0.61, 39.13], [-9.19, 1.76, 39.13], [-9.68, -0.5, 39.13], [-11.19, 2.91, 39.13], [-7.96, 2.32, 37.26], [-9.99, 3.48, 37.19], [-8.43, 0.03, 37.2], [-6.41, -1.14, 37.14], [-10.23, -2.85, 35.27], [-7.64, -1.7, 35.27], [-11.23, 2.96, 35.27], [-9.64, -0.54, 35.27], [-6.39, -1.11, 33.42], [-8.37, 0.14, 33.41], [-10.02, 3.51, 33.35], [-7.94, 2.4, 33.29], [-11.72, 0.62, 31.55], [-9.2, 1.86, 31.42], [-9.64, -0.43, 31.54], [-11.23, 2.9, 31.47], [-7.86, 2.21, 29.6], [-8.45, -0.02, 29.68]], "largest_force_eV_per_A": 0.014}, "notes_on_the_results": {"warnings": ["Cu₃TaS₄'s bare levels, and so the dipole, are those of its partly filled plane, and may be far from a real surface's. So may the line-up, where the crystals hardly bond.", "The joined cell has next to no gap in r²SCAN, so the offsets depend on how the states there are filled.", "The joined cell has rearranged, moving an atom of Te in Cu₂CdSnTe₄ by 2.0 Å, and another search could end elsewhere.", "Alone, the slab of Cu₃TaS₄ has rearranged, moving an atom of Cu by 3.0 Å. Its bare levels are that slab's, and the work is measured against it."]}, "run_times": ["structure search with the learned potential PET-MAD and D3 (216 atoms): 386 s on 16 vCPUs (AMD EPYC).", "r²SCAN+rVV10 potentials and edges of a bulk crystal in our DFT code, 2 runs (8 atoms): 8 to 9 s each on 16 vCPUs (AMD EPYC).", "HSE06 band edges of a bulk crystal in our DFT code, 2 runs (8 atoms): 15 to 22 s each on 16 vCPUs (AMD EPYC, Intel Xeon).", "r²SCAN+rVV10 relaxation of a slab in our DFT code, 5 runs (96 to 216 atoms): 209 to 2,842 s each on 16 vCPUs (AMD EPYC, Intel Xeon).", "r²SCAN+rVV10 single point of a slab in our DFT code, 2 runs (216 atoms): 473 to 521 s each on 60 vCPUs (AMD EPYC, Intel Xeon).", "r²SCAN+rVV10 single point of a slab in our DFT code, 3 runs (96 to 120 atoms): 211 to 317 s each on 16 vCPUs (AMD EPYC, Intel Xeon)."]}